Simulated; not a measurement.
{"title": "Ordered monolayers of R–COOH (R = benzyl) on bare wurtzite ZnO(10-10)", "method": "Plane-wave PAW DFT in VASP 6.6.1, at 0 K with no vibrations. rev-vdW-DF2 relaxed the structures, and r²SCAN+rVV10, optB88-vdW and BEEF-vdW are single points on those. The three vdW-DFs use VASP's recommended PAW datasets at 500 eV, and r²SCAN+rVV10 harder ones at 600 eV. The single points have real-space projectors, a dipole correction and on a metal a finer mesh of k-points than the relaxations. Smearing is Gaussian, of 0.15 eV on a metal and otherwise 0.03, and energies are extrapolated to none. At each density, rigid molecules with extended chains were packed from random starts, the learned potential PET-MAD-S with D3 relaxed and varied the best of those, and DFT relaxed the lowest few. The free molecule is the lowest of up to four conformers, with its chain extended. A second search on the potential began from the lowest arrangements of the heads and their protons that it had found with ethyl tails.", "known_errors": "This kind of calculation missed our marks against measured monolayers, each of which was compared at its measured density, or else at the one with the lowest energy per molecule. For 33 layers the change of work function was off by 0.5 to 0.6 eV (69 to 87%, by the functional), mostly too negative, which is about as poor as guessing one value. Only 8 of those were measured from a clean face, and there rev-vdW-DF2 was off by 0.4 eV (56%). The tilts of 22 were off by 23° (109%), mostly too large. The thicknesses of 13 were off by 18%, and the densities of 18 by 19%, both mostly too small. The energies are unchecked. A second, harder search of 55 random layers found a packing over 0.1 eV lower for 3 of them, by up to 0.3 eV (16%). It moved their changes of work function, which depend strongly on the packing, by about 0.14 eV (12%) on average, and by up to 1.6 eV. Finer k-points moved 16 layers' energies by at most 0.02 eV (0.3% on average). The layer is a perfect crystal with at most three molecules in its cell, on a flat face. So small a cell can space the heads unevenly, which overstates a layer's crowding. A real layer has disordered chains, domains and pinholes, and may rebuild the face, as thiolates do on Cu, Ag and Au by binding adatoms. The search started from the stated form of the head, with acidic protons free to move, so another form may be lower. No barrier to forming the layer, or to its falling apart, was calculated. The energies leave out the entropy that a gas loses on binding, and any solvent, so they don't by themselves say which density forms. ", "face": {"name": "bare wurtzite ZnO(10-10)", "made": "The slab was cut from the bulk crystal, with 4 bilayers, of which the lowest 2 are held. Its back is bare and relaxed. It keeps the lattice constants of r²SCAN+rVV10, and was relaxed again in each layer's own cell."}, "molecule": {"formula": "C₈H₈O₂", "smiles": "OC(=O)Cc1ccccc1", "R": "benzyl"}, "equation": "R–COOH → RCOO* + H*", "notation": "* marks what is on the face, and a negative energy is downhill from the clean face and the gas. The H* is on one of the face's anions. A tilt is from the face's normal, and the thickness runs from the clean face's highest atom to each molecule's highest, both other than H, and is averaged over the cell's molecules. The change of work function is that of the vacuum level over the face, against that under the slab. It leaves out band bending.", "layers": [{"molecules_per_nm²": 3.98, "area_per_molecule_Å²": 25.1, "molecules_in_the_cell": 2, "k_points": "2×3", "energy_of_the_equation_per_molecule_eV": {"rev-vdW-DF2": -2.47, "r²SCAN+rVV10": -2.71, "optB88-vdW": -2.77, "BEEF-vdW": -2.17}, "energy_per_area_in_rev-vdW-DF2_eV_per_nm²": -9.8, "change_of_work_function_eV": {"rev-vdW-DF2": -0.43, "r²SCAN+rVV10": -0.36, "optB88-vdW": -0.43, "BEEF-vdW": -0.3}, "tilt_of_each_tail_degrees": [59, 44], "thickness_Å": 6.9, "each_molecule's_bonds_to_the_face_Å": ["O–Zn 1.98, O–Zn 2.00", "O–Zn 1.94"], "packings_relaxed_with_the_potential": 474, "DFT's_other_packings_above_it_eV_per_molecule": [0.05, 0.08]}, {"molecules_per_nm²": 2.98, "area_per_molecule_Å²": 33.5, "molecules_in_the_cell": 1, "k_points": "3×3", "energy_of_the_equation_per_molecule_eV": {"rev-vdW-DF2": -2.68, "r²SCAN+rVV10": -2.95, "optB88-vdW": -2.96, "BEEF-vdW": -2.46}, "energy_per_area_in_rev-vdW-DF2_eV_per_nm²": -8.0, "change_of_work_function_eV": {"rev-vdW-DF2": -0.83, "r²SCAN+rVV10": -0.78, "optB88-vdW": -0.83, "BEEF-vdW": -0.73}, "tilt_of_each_tail_degrees": [62], "thickness_Å": 6.1, "each_molecule's_bonds_to_the_face_Å": ["O–Zn 1.99, O–Zn 2.03"], "packings_relaxed_with_the_potential": 237, "DFT's_other_packings_above_it_eV_per_molecule": [0.0, 0.02, 0.09]}, {"molecules_per_nm²": 2.39, "area_per_molecule_Å²": 41.9, "molecules_in_the_cell": 2, "k_points": "2×2", "energy_of_the_equation_per_molecule_eV": {"rev-vdW-DF2": -2.84, "r²SCAN+rVV10": -3.17, "optB88-vdW": -3.15, "BEEF-vdW": -2.49}, "energy_per_area_in_rev-vdW-DF2_eV_per_nm²": -6.8, "change_of_work_function_eV": {"rev-vdW-DF2": -1.14, "r²SCAN+rVV10": -1.12, "optB88-vdW": -1.14, "BEEF-vdW": -1.06}, "tilt_of_each_tail_degrees": [75, 104], "thickness_Å": 4.5, "each_molecule's_bonds_to_the_face_Å": ["O–Zn 2.01, O–Zn 2.06", "O–Zn 2.02, O–Zn 2.04"], "packings_relaxed_with_the_potential": 450, "DFT's_other_packings_above_it_eV_per_molecule": [0.03, 0.03]}], "between_the_densities": {"molecules_per_nm²_with_the_lowest_energy_per_molecule": {"rev-vdW-DF2": 2.39, "r²SCAN+rVV10": 2.39, "optB88-vdW": 2.39, "BEEF-vdW": 2.39}, "one_density_is_within_0.05_eV_of_the_lowest_in_every_method": true, "energy_of_each_added_molecule_eV": {"from 2.39 to 2.98 per nm²": {"rev-vdW-DF2": -2.0, "r²SCAN+rVV10": -2.1, "optB88-vdW": -2.2, "BEEF-vdW": -2.4}, "from 2.98 to 3.98 per nm²": {"rev-vdW-DF2": -1.9, "r²SCAN+rVV10": -2.0, "optB88-vdW": -2.2, "BEEF-vdW": -1.3}}, "note": "An added molecule's energy is a small difference between two layers, which magnifies their errors several times."}, "structure_of_one_layer": {"molecules_per_nm²": 3.98, "cell_Å": [[-6.451, 5.196, 0.0], [-3.226, -5.196, 0.0], [0.0, 0.0, 36.0]], "atoms_Å": ["Zn -8.07 0.16 1.34 held", "O -4.84 1.97 1.00 held", "Zn -3.23 2.58 1.82 held", "O -6.46 -0.66 1.96 held", "Zn -6.45 5.18 3.88 held", "O -6.45 1.94 3.77 held", "Zn -4.84 2.56 4.68 held", "O -8.06 -0.67 4.76 held", "Zn -8.06 -0.04 6.65", "O -4.86 1.95 6.59", "Zn -6.46 2.51 7.63", "O -6.45 4.51 7.59", "Zn -6.36 -0.05 9.55", "O -6.46 1.95 9.57", "Zn -4.78 2.47 10.50", "O -8.06 -0.71 10.41", "Zn -4.84 0.16 1.34 held", "O -4.84 -3.22 1.00 held", "Zn -3.23 -2.62 1.82 held", "O -3.23 -0.66 1.96 held", "Zn -6.45 -0.02 3.88 held", "O -3.22 1.94 3.77 held", "Zn -4.84 -2.64 4.68 held", "O -4.84 -0.67 4.76 held", "Zn -4.84 -0.03 6.65", "O -4.83 -3.25 6.59", "Zn -3.23 2.58 7.54", "O -6.46 -0.63 7.62", "Zn -3.31 -0.05 9.47", "O -3.25 1.92 9.38", "Zn -4.90 -2.60 10.44", "O -4.81 -0.70 10.46", "Zn -1.62 0.16 1.34 held", "O -8.07 1.97 1.00 held", "Zn -6.45 2.58 1.82 held", "O -6.46 4.54 1.96 held", "Zn -3.23 -0.02 3.88 held", "O -3.22 -3.26 3.77 held", "Zn -8.06 2.56 4.68 held", "O -1.61 -0.67 4.76 held", "Zn -1.61 -0.03 6.64", "O -8.06 1.95 6.61", "Zn -3.23 -2.65 7.60", "O -3.21 -0.67 7.59", "Zn -6.42 5.18 9.42", "O -3.22 -3.25 9.51", "Zn -1.62 -2.71 10.56", "O -1.58 -0.68 10.40", "O -2.11 1.49 12.05", "C -3.23 1.36 12.68", "O -4.34 1.88 12.34", "C -3.12 0.50 13.92", "C -4.36 0.08 14.67", "C -4.38 0.22 16.06", "C -5.45 -0.28 16.81", "C -6.51 -0.93 16.16", "C -6.50 -1.06 14.77", "C -5.43 -0.55 14.02", "H -2.45 1.04 14.60", "H -2.55 -0.40 13.61", "H -3.54 0.71 16.56", "H -5.45 -0.17 17.89", "H -7.35 -1.32 16.74", "H -7.33 -1.54 14.26", "H -5.42 -0.65 12.93", "O -8.78 0.20 12.66", "C -8.82 1.37 13.12", "O -8.40 2.42 12.47", "C -9.43 1.69 14.47", "C -9.65 0.60 15.50", "C -9.72 1.02 16.84", "C -9.95 0.10 17.87", "C -10.09 -1.26 17.58", "C -10.02 -1.68 16.25", "C -9.82 -0.76 15.22", "H -10.40 2.17 14.21", "H -8.85 2.51 14.91", "H -9.61 2.08 17.08", "H -10.01 0.45 18.90", "H -10.24 -1.99 18.38", "H -10.09 -2.75 16.01", "H -9.77 -1.11 14.18", "H -8.22 -0.32 11.35", "H -1.60 -0.22 11.28"]}, "run_times": ["rev-vdW-DF2 relaxation of a molecule in VASP, with the learned potential PET-MAD-S choosing the steps, 2 runs (18 atoms): 328 to 359 s each on 32 vCPUs (AMD EPYC).", "single points of a molecule in VASP, in rev-vdW-DF2, optB88-vdW, BEEF-vdW (18 atoms): 261 s on 32 vCPUs (Intel Xeon).", "single points of a molecule in VASP, in r²SCAN+rVV10 (18 atoms): 386 s on 32 vCPUs (AMD EPYC).", "search over packings with the learned potential PET-MAD-S and D3, 12 runs (70 to 116 atoms): 571 to 1,475 s each on 32 vCPUs (AMD EPYC, Intel Xeon).", "rev-vdW-DF2 relaxation in VASP, with the learned potential PET-MAD-S choosing the steps, 9 runs (80 to 116 atoms): 415 to 2,547 s each on 32 vCPUs (AMD EPYC, Intel Xeon).", "rev-vdW-DF2 relaxation in VASP, with the learned potential PET-MAD-S choosing the steps, 10 runs (32 to 50 atoms): 361 to 1,682 s each on 16 vCPUs (AMD EPYC, Intel Xeon).", "single points in VASP, in rev-vdW-DF2, optB88-vdW, BEEF-vdW, 3 runs (80 to 116 atoms): 912 to 2,039 s each on 32 vCPUs (AMD EPYC, Intel Xeon).", "single points in VASP, in r²SCAN+rVV10, 6 runs (32 to 116 atoms): 479 to 2,579 s each on 32 vCPUs (AMD EPYC, Intel Xeon).", "single points in VASP, in rev-vdW-DF2, with spin, 2 runs (84 to 116 atoms): 718 to 1,143 s each on 32 vCPUs (AMD EPYC).", "single points in VASP, in rev-vdW-DF2, optB88-vdW, BEEF-vdW, 3 runs (32 to 50 atoms): 689 to 1,126 s each on 16 vCPUs (AMD EPYC).", "search over packings with the learned potential PET-MAD-S and D3, 6 runs (43 to 50 atoms): 172 to 349 s each on 16 vCPUs (AMD EPYC, Intel Xeon).", "single points in VASP, in rev-vdW-DF2, with spin (50 atoms): 514 s on 16 vCPUs (AMD EPYC)."]}